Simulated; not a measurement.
{"formula": "SAt2O6", "space_group": "C2/c", "property": "relaxed structure and formation energy", "method": {"name": "r²SCAN+rVV10", "program": "our DFT code", "known_error": "On layered crystals in our tests, it missed measured formation enthalpies by 0.08 eV per atom and volumes by 1.9% on average."}, "notes": ["A learned potential took the relaxation's first steps, and DFT finished it. No distortion of lower symmetry was looked for, except any that an order of spins or orbitals brings, so the crystal may be unstable against one.", "The values with spin–orbit coupling rest on a further run, with no atom moved. All the others leave it out. In our tests on six compounds, our DFT code and VASP differed by 0.01 eV per atom on average in the coupling's effect on the formation energy.", "The hull is built from a list of measured and predicted phases of these elements, in the same method. Most of those were relaxed by a learned potential and then loosely by DFT, which in a few left the potential's cell as it was.", "A label such as O1 counts that element's sites, in the structure's order.", "Our list of phases has no other structure of this formula, so none was compared.", "Nearly all the compounds of At from which the hull is built are copies of like elements' compounds, so a missing competing phase is likelier than usual.", "Spin–orbit coupling, left out unless a result names it, is strong in At. In our r²SCAN tests it raised four astatides' formation energies by 0.2 eV per At atom, lowered KAtF₄'s by as much, and narrowed the astatides' gaps by up to 0.9 eV.", "Astatine has no stable isotope, so this crystal is radioactive.", "The gap in r²SCAN+rVV10 is typically 20 to 30% too narrow, by our tests."], "structure": {"cell": {"a": 15.707, "b": 4.751, "c": 9.884, "beta": 125.47}, "sites": [["S", "4e", 0, 0.1846, 0.25], ["At", "8f", 0.1613, 0.2911, 0.7532], ["O", "8f", 0.021, 0.3606, 0.1487], ["O", "8f", 0.0916, 0.0039, 0.3682], ["O", "8f", 0.2163, 0.4973, 0.1363]], "relaxed_in": "r²SCAN+rVV10", "before_relaxation": {"source": "a guess, made by putting other elements into another crystal's structure, with its cell estimated from like compounds, by learned potentials and a fit to DFT's volumes", "space_group": "C2/c", "cell": {"a": 15.691, "b": 4.847, "c": 10.248, "beta": 124.18}, "sites": [["S", "4e", 0, 0.1819, 0.25], ["At", "8f", 0.1584, 0.3061, 0.7475], ["O", "8f", 0.0161, 0.3541, 0.145], ["O", "8f", 0.0923, 0.0066, 0.3587], ["O", "8f", 0.2128, 0.4561, 0.1373]]}}, "values": {"formation_energy_eV_per_atom": -0.822, "energy_above_hull_meV_per_atom": 0, "band_gap_eV": 2.0, "gap_is_direct": false, "least_direct_gap_eV": 2.19, "density_g_per_cm3": 6.06, "volume_Å3_per_atom": 16.69, "magnetic_order": "none", "formation_energy_with_spin_orbit_eV_per_atom": -0.851, "band_gap_with_spin_orbit_eV": 1.98, "least_direct_gap_with_spin_orbit_eV": 1.99, "dimensions_of_bonding": 2, "is_polar": false, "nearest_neighbours_Å": {"S–O": 1.48, "At–O": 2.06}, "neighbours": {"S": "4 O (2 at 1.48 and 2 at 1.49 Å)", "At": "4 O (2 at 2.06 to 2.08 and 2 at 2.43 to 2.45 Å, the nearest two 93° apart)", "O1": "1 S at 1.48 Å and 1 At at 2.45 Å (S–O–At 126°)", "O2": "1 S at 1.49 Å and 1 At at 2.43 Å (S–O–At 117°)", "O3": "2 At at 2.06 and 2.08 Å (126° apart)"}, "lowest_mixture_of_other_formulas": [{"formula": "S4At2O15", "space_group": "P1", "share_of_atoms": 0.583, "formation_energy_eV_per_atom": -1.081, "structure_is_by_analogy": true}, {"formula": "AtO2", "space_group": "P2_1/c", "share_of_atoms": 0.375, "formation_energy_eV_per_atom": -0.396, "structure_is_by_analogy": true}, {"formula": "At", "share_of_atoms": 0.042}], "energy_above_that_mixture_meV_per_atom": -43}, "notes_on_the_results": {"notes": ["Through its 4 O, S shares corners with 4 At. Through its 4 O, At shares corners with 2 S and 2 At (At–O–At 126°).", "The strongest bonds, judged by their lengths, form layers, and the shortest contact between those is O–O at 2.93 Å.", "The formation energy is relative to orthorhombic S₈, solid At₂ (a calculated form, as the solid has never been made) and O₂ molecules.", "The relaxed crystal is itself among the listed phases, one built by analogy with a form of SI₂O₆.", "No moments survive from a start with parallel spins.", "The band gap is indirect, from the zone-boundary point k = (1, 0, 0) to a point near k = (0.17, 0, −0.14). The least direct gap lies at a point near k = (0.27, 0, 0). Here k is in the reciprocal axes of the conventional cell."]}, "run_times": {"relaxation_and_ground_state": ["The learned potential PET-MAD, first guess at the structure, which DFT may not use (18 atoms): 16 s on 4 vCPUs (AMD EPYC).", "Our DFT code, r²SCAN+rVV10 single point (18 atoms, 36 k-points, spin-polarised): 43 s on 16 vCPUs (Intel Xeon).", "Our DFT code, r²SCAN+rVV10 single point (18 atoms, 24 k-points): 28 s on 4 vCPUs (Intel Xeon).", "Our DFT code, r²SCAN+rVV10 relaxation, unconverged (18 atoms, 36 k-points, 30 steps): 4.8 min on 16 vCPUs (Intel Xeon).", "Our DFT code, r²SCAN+rVV10 relaxation, 2 runs (18 atoms): 26 s (40 k-points, 3 steps) and 34 s (135 k-points, 2 steps) on 16 vCPUs (Intel Xeon).", "Our DFT code, r²SCAN+rVV10 single point with band energies, 2 runs (18 atoms, 40 k-points): 10 s (bands at 22 k-points) and 22 s (bands at 86 k-points) on 16 vCPUs (Intel Xeon).", "Our DFT code, r²SCAN+rVV10 single point with band energies, 2 runs (18 atoms, 40 k-points, bands at 11 k-points): 41 to 53 s each on 4 vCPUs (Intel Xeon).", "Our DFT code, r²SCAN+rVV10+SOC single point with band energies (18 atoms, 24 k-points, bands at 13 k-points): 78 s on 16 vCPUs (Intel Xeon).", "Together these used 2.4 vCPU-hours."]}}